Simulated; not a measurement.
{"formula": "La4Ir3Ga16", "space_group": "P4/mmm", "property": "plasma frequency and Fermi velocity", "method": {"name": "r²SCAN", "program": "The DFT code and BoltzTraP2 26.3.1", "known_error": "In our tests on 28 metals, its plasma frequencies missed the measured ones by 13% in the median and were mostly too high, most of all in the magnets Fe and FeSn, at 1.7 and 2.6 times the measured."}, "notes": ["BoltzTraP2 interpolated the bands from 324 irreducible k-points. The sums over the Fermi surface are at 300 K, without spin–orbit coupling. The plasma frequency is Drude's, unscreened. All electrons are taken to have one mean free path λ, which isn't calculated. Correlations that make electrons heavier are left out."], "structure": {"cell": {"a": 6.253, "c": 11.459}, "sites": [["La", "4i", 0, 0.5, 0.1965], ["Ir", "1a", 0, 0, 0], ["Ir", "2e", 0, 0.5, 0.5], ["Ga", "2g", 0, 0, 0.2255], ["Ga", "2h", 0.5, 0.5, 0.1893], ["Ga", "4j", 0.2892, 0.2892, 0], ["Ga", "8r", 0.2453, 0.2453, 0.3857]], "relaxed_in": "r²SCAN", "starting_structure": "a guess, made by putting other elements into a known structure and scaling its cell"}, "values": {"plasma_frequency_eV": 2.66, "rms_fermi_velocity_1e5_m_per_s": 5.98, "resistivity_times_mean_free_path_1e-16_ohm_m2": 44.0, "lowest_plasma_frequency_eV": 1.73, "highest_plasma_frequency_eV": 3.02, "resistivity_times_mean_free_path_along_best_axis_1e-16_ohm_m2": 35.1, "resistivity_times_mean_free_path_along_worst_axis_1e-16_ohm_m2": 88.4}, "ground_state": {"method": "r²SCAN", "program": "dft", "energy_above_hull_meV_per_atom": 22, "magnetic_order": "none"}, "notes_on_the_results": {"notes": ["The plasma frequency is 3.02 eV in the ab plane and 1.73 along c, with a root mean square of 2.66. On their own k-mesh, these sums have 0.15 states per eV and atom at the Fermi level.", "The resistivity times λ is 35.1 × 10⁻¹⁶ Ω m² in the ab plane and 88.4 along c, with a harmonic mean of 44.0."]}, "run_times": {"this_property": ["r²SCAN single point with band energies, 7 runs (23 atoms, 100 k-points): from 16 s (bands at 30 k-points) to 2.2 min (bands at 320 k-points) on 16 vCPUs (Intel Xeon), summing to 7.5 min.", "BoltzTraP2, band interpolation and Boltzmann transport, 4 runs (23 atoms): from 3 s (8 bands, 30 irreducible k-points) to 3 s (8 bands, 324 irreducible k-points) on 4 vCPUs (AMD EPYC), summing to 12 s.", "Together these used 2.0 vCPU-hours."]}}